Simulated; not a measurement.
{"formula": "La2Cu7Zn3", "space_group": "P2/m", "property": "Bader charges", "method": {"name": "r²SCAN, with Bader's analysis of the density", "program": "our DFT code", "known_error": "In our tests on over 100 crystals, our DFT code's and VASP's mean charges of an element differed by 0.01 e in the median, and by about 0.3 e at most, in perchlorates, where our DFT code's match a calculation with all the electrons."}, "notes": ["Sites are numbered by element in the order of the structure's list, and are given only where an element's atoms differ by 0.05 e or more.", "A Bader charge is not an oxidation state: in a salt it's usually smaller, and in an alloy it also counts how the atoms share the space.", "Our own script averages the atoms' charges, and gives any maximum of the density on a bond between two like atoms of a non-metal or metalloid to those atoms.", "Electrons between the atoms, as in an electride, count as an atom's unless the density has a maximum there."], "structure": {"cell": {"a": 5.236, "b": 4.104, "c": 9.074, "beta": 90.28}, "sites": [["La", "2m", 0.2505, 0, 0.2475], ["Cu", "1b", 0, 0.5, 0], ["Cu", "1e", 0.5, 0.5, 0], ["Cu", "1f", 0, 0.5, 0.5], ["Cu", "2m", 0.2437, 0, 0.5813], ["Cu", "2m", 0.2504, 0, 0.9201], ["Zn", "1h", 0.5, 0.5, 0.5], ["Zn", "2n", 0.2464, 0.5, 0.7534]], "relaxed_in": "r²SCAN", "starting_structure": "a guess, made by putting other elements into another crystal's structure, and relaxing or resizing it with learned potentials"}, "values": {"mean_charges_e": {"La": 1.44, "Cu": -0.35, "Zn": -0.15}, "charges_of_unlike_sites_e": {"Cu1": -0.32, "Cu2": -0.32, "Cu3": -0.36, "Cu4": -0.37, "Cu5": -0.34}, "mean_basin_volumes_Å3": {"La": 21.6, "Cu": 15.0, "Zn": 15.7}}, "ground_state": {"method": "r²SCAN", "program": "our DFT code", "energy_above_hull_meV_per_atom": 2, "magnetic_order": "none"}, "run_times": {"this_property": ["Our DFT code, r²SCAN single point with Bader charges (12 atoms, 448 k-points): 26 s on 16 vCPUs (AMD EPYC)."]}}